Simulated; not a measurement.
{"series": "Adsorption of the hydrogen halides on Mo(110), with half a layer of O in threefold hollows (2×1), beyond DFT", "what_changes": "the halogen", "about": "These values are gathered from the members' own records, and the series may have further members that aren't given here. A pair of members is compared in the methods that have both. The methods disagree on it if two put it in opposite orders, each by more than any stated margin, and it's otherwise too close to tell if one is within that margin. Signs are counted likewise. A percentage is null where the mean size is within the margin. Agreement between methods doesn't show that they're right.", "quantities": [{"quantity": "adsorption energy, in eV", "methods_and_checks": ["Plane-wave PAW DFT, with one adsorbate in a periodic slab's cell. A learned potential proposed the poses, r²SCAN+rVV10 relaxed the best, and the other functionals took its lowest structure, which they relaxed again on metals and left as it was elsewhere, so another form may be lower in them. Each value is for the lowest structure found in which the adsorbate stays whole, counted from the clean slab and the free adsorbate, and is negative for binding. A member that reacted in every start, or in effect in its lowest structure, is missing. Reactions weren't searched for and no barrier was calculated, so a member with no remark on a lower product may be only metastable too. Members can also differ in their cell, as each one's coverage shows, and unlike surfaces in their slab's thickness and in how fully they're ended. The methods beyond DFT are single points on r²SCAN+rVV10's structures. The RPA takes the whole slab and PBEsol's orbitals, and rSE adds renormalised single excitations. A CCSD(T)-corrected value is RPA+rSE's on the slab, or failing that r²SCAN+rVV10's, plus CCSD(T)'s difference from it on a capped cluster."], "members": [{"member": "HF", "note": "0.9 per nm²; F bonded to the surface's Mo at 2.39 Å, hydrogen-bonded; the search also met a lower product of a reaction, at -1.61 eV in r²SCAN+rVV10; in r²SCAN+rVV10 its class is unchecked against measurements; in RPA its class is unchecked against measurements", "RPA": -0.24, "r²SCAN+rVV10": -0.51, "rev-vdW-DF2": -0.4, "vdW-DF2": -0.36, "RPBE": -0.16}, {"member": "HCl", "note": "0.9 per nm²; Cl partly bonded to the surface's Mo at 2.98 Å, hydrogen-bonded; the search also met a lower product of a reaction, at -2.14 eV in r²SCAN+rVV10; in r²SCAN+rVV10 its class is unchecked against measurements; in RPA its class is unchecked against measurements", "RPA": -0.25, "r²SCAN+rVV10": -0.42, "rev-vdW-DF2": -0.35, "vdW-DF2": -0.28}], "agreement": {"margin": 0.05, "all methods": {"on_each_member's_sign": {"agree": 2, "disagree": 0}, "on_each_pair's_order": {"agree": 0, "disagree": 0, "too_close_to_tell": 1}}, "r²SCAN+rVV10 against RPA": {"on_each_member's_sign": {"agree": 2, "disagree": 0}, "on_each_pair's_order": {"agree": 0, "disagree": 0, "too_close_to_tell": 1}, "mean_difference": -0.22, "mean_absolute_difference_as_percent_of_the_mean_size": 89.8, "mean_absolute_difference_in_changes_between_members_as_percent_of_their_mean_size": null}, "rev-vdW-DF2 against RPA": {"on_each_member's_sign": {"agree": 2, "disagree": 0}, "on_each_pair's_order": {"agree": 0, "disagree": 0, "too_close_to_tell": 1}, "mean_difference": -0.13, "mean_absolute_difference_as_percent_of_the_mean_size": 53.1, "mean_absolute_difference_in_changes_between_members_as_percent_of_their_mean_size": null}, "vdW-DF2 against RPA": {"on_each_member's_sign": {"agree": 2, "disagree": 0}, "on_each_pair's_order": {"agree": 0, "disagree": 0, "too_close_to_tell": 1}, "mean_difference": -0.075, "mean_absolute_difference_as_percent_of_the_mean_size": 30.6, "mean_absolute_difference_in_changes_between_members_as_percent_of_their_mean_size": null}}}]}